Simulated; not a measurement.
{"material": "I4/mmm Sr₄As₂O(001) on P2₁3 RuSi(100)", "family": "junctions of semiconductors and insulators", "design": {"substrate": "RuSi", "film": "Sr4As2O", "fit": 1}, "method": "One abrupt interface between two stoichiometric slabs in vacuum, at 0 K, with the film strained to the substrate. Indices are on the axes of each space group's standard setting. Each crystal was relaxed beforehand in r²SCAN+rVV10 in VASP. The learned potential PET-MAD ranked its faces and endings, and with D3 chose the arrangement, and but for magnetic metals and some other magnets set the film's thinning and inner displacements and each slab's far face, which DFT holds as they are. r²SCAN+rVV10 in our DFT code (PAW, 480 eV, dipole correction) relaxed up to 6 Å on each side of the interface, and the same atoms of each slab alone, for up to three pairs of endings. The values are those of the pair with the highest work of separation less the cost of its two cuts, which is the potential's less what the bare slabs gain in DFT. Band edges are those of the unstrained bulk crystals in HSE06, plus any spin–orbit shift from r²SCAN in VASP, lined up by the atoms' potentials in each slab's middle, and followed to the interface along any field there.", "check_against_measurements": {"summary": "The valence offsets were compared with published measurements on 103 pairs, whatever face was measured, and the conduction offsets on 40, many of them derived from measured gaps. They were 0.91 and 0.93 eV off (root mean square). Half of the valence offsets were within 0.38 eV, but 19 missed by over 1 eV, and the worst by 3.9 eV. Sorted afterwards, those with a face that is said to be made neutral by a partly filled plane, or with a warning of a field, did no better than predicting no change, and those with a gap of over 6 eV were about 1.2 eV off. The work and the dipole are unchecked. About a fifth of the library was added after this comparison: most of its magnets, ordered alloys and semimetals, every crystal of over 24 atoms, and those with Pr, Nd or a noble gas.", "properties": {"valence offset": {"bar": "missed, with a mean error in a change of 0.92 eV, against a bar of 0.35 and 1.76 for predicting no change", "least_change_taken_as_resolved": "0.95 eV"}, "conduction offset": {"bar": "missed, with a mean error in a change of 0.70 eV, against a bar of 0.35 and 1.42 for predicting no change", "least_change_taken_as_resolved": "0.95 eV"}}}, "known_limit": "Our DFT code often warns that a k-mesh, which is shifted off Γ, lacks the crystal's symmetry. For 107 bulk crystals with that warning, the HSE06 gaps were within 0.1 eV of VASP's. Its effect on the slabs is untested.", "warnings": ["Nothing tests how far the two crystals would react in time, or whether this interface could be grown. Other faces, endings or oxygen contents can give very different values."], "caution": "Some of these results are doubtful; see the notes after them.", "substrate": {"formula": "RuSi", "space_group": "P2_13", "lattice_lengths_A": [4.701, 4.701, 4.701], "face": "(100)", "cells_in_the_ending": 1, "outer_planes_before_relaxing": "RuSi, RuSi at 1.1 Å, RuSi at 2.4 Å", "on_the_relaxed_bare_face": "each element's outermost atom lies at a depth of 0.0 Å for Ru and 0.0 Å for Si", "hse06_gap_eV": 0.7, "r2scan_rvv10_gap_without_spin_orbit_coupling_eV": 0.3, "spin_orbit_coupling_included": true, "bare_ionisation_energy_eV": 4.97, "bare_electron_affinity_eV": 4.27}, "film": {"formula": "Sr4As2O", "space_group": "I4/mmm", "lattice_lengths_A": [4.839, 4.839, 16.302], "face": "(001)", "cells_in_the_ending": 1, "outer_planes_before_relaxing": "Sr, As at 0.6 Å, Sr₂O at 2.8 Å", "on_the_relaxed_bare_face": "each element's outermost atom lies at a depth of 0.0 Å for Sr, 0.5 Å for As and 2.6 Å for O", "note": "The lattice lengths are the unstrained crystal's, and the bare levels the strained film's.", "hse06_gap_eV": 1.75, "r2scan_rvv10_gap_without_spin_orbit_coupling_eV": 1.52, "spin_orbit_coupling_included": true, "bare_ionisation_energy_eV": 3.58, "bare_electron_affinity_eV": 1.83}, "fit": "1 cell of Sr₄As₂O(001) on 1 of RuSi(100), with [100] along [010], in 22.1 Å² and 61 atoms; the film is strained by −2.9% and −2.9% in the plane and +1.5% along its normal", "values": {"valence_offset_eV": -0.25, "conduction_offset_eV": 0.8, "work_of_separation_J_per_m2": 2.0, "shortest_distance_across_A": 2.56, "interface_dipole_eV": -1.64, "alignment": "straddling (type I), with the lower conduction edge in RuSi and the higher valence edge in RuSi"}, "standard_errors": {}, "definitions": {"valence_offset_eV": "The film's valence edge less the substrate's.", "conduction_offset_eV": "The film's conduction edge less the substrate's.", "work_of_separation_J_per_m2": "The energy to part the interface into two relaxed slabs, with the film still strained.", "shortest_distance_across_A": "The shortest distance between an atom of the substrate and one of the film.", "interface_dipole_eV": "How far joining raises the film's levels against the substrate's, from where a common vacuum level puts them."}, "search": ["the learned potential PET-MAD, with D3's dispersion, relaxed 32 placings, and has a work of separation of 2.21 J/m² for this one", "RuSi ends, before relaxing and in one cell of its face, in RuSi, RuSi at 1.1 Å, RuSi at 2.4 Å", "Sr₄As₂O ends, before relaxing and in one cell of its face, in Sr, As at 0.6 Å, Sr₂O at 2.8 Å"], "other_endings": [], "bonding": "shortest distance across 2.56 Å (As–Ru, the film's atom first); contacts within 1.17 times their covalent radii and 0.7 Å of both atoms' shortest: As–Ru 4.5 per nm² at 2.56 Å, Sr–Si 9.0 per nm² at 3.08–3.52 Å, Sr–Ru 4.5 per nm² at 3.13 Å", "structure": {"cell_A": [[4.701, 0.0, 0.0], [0.0, 4.701, 0.0], [0.0, 0.0, 60.48]], "symbols": "Ru Si Si Ru Ru Si Si Ru Ru Si Si Ru Ru Si Si Ru Ru Si Si Ru Ru Si Si Ru Ru Si Si Ru Ru Si Si Ru Ru Si Si Ru Ru Si Si Ru Sr As Sr Sr O As Sr Sr As Sr Sr O As Sr Sr As Sr Sr O As Sr", "substrate_atoms": 40, "positions_from_the_learned_potential_A": [[0.49, 2.01, 7.14], [2.88, 2.8, 7.17], [0.42, 4.34, 7.87], [2.85, 0.48, 8.02], [1.84, 2.91, 9.35], [4.28, 1.94, 9.36], [1.95, 0.43, 10.23], [4.15, 4.15, 10.37], [0.55, 1.79, 11.59], [2.77, 2.77, 11.74], [0.41, 4.29, 12.56], [2.92, 0.56, 12.72], [1.79, 2.92, 13.94], [4.29, 1.94, 14.09], [1.94, 0.41, 14.91], [4.14, 4.14, 15.07], [0.56, 1.79, 16.29], [2.76, 2.76, 16.44], [0.41, 4.29, 17.27], [2.92, 0.56, 17.42], [1.79, 2.92, 18.64], [4.29, 1.94, 18.79], [1.94, 0.41, 19.62], [4.14, 4.14, 19.77], [0.56, 1.79, 20.99], [2.76, 2.76, 21.14], [0.41, 4.29, 21.97], [2.92, 0.56, 22.12], [1.79, 2.92, 23.34], [4.29, 1.94, 23.49], [1.93, 0.41, 24.31], [4.15, 4.14, 24.46], [0.55, 1.78, 25.68], [2.75, 2.78, 25.8], [0.37, 4.28, 26.71], [2.89, 0.58, 26.73], [1.79, 2.84, 28.01], [4.21, 2.02, 28.33], [1.75, 0.44, 28.8], [4.11, 4.41, 29.18], [1.88, 2.36, 53.34], [4.23, 0.0, 52.79], [1.88, 0.0, 50.55], [4.23, 2.36, 50.56], [1.89, 2.35, 50.72], [4.24, 0.0, 48.25], [1.88, 2.35, 47.64], [4.24, 0.0, 45.11], [1.88, 2.35, 44.5], [4.23, 2.35, 42.23], [1.88, 0.0, 42.24], [4.24, 0.0, 42.24], [1.88, 2.36, 39.97], [4.24, 0.0, 39.36], [1.88, 2.35, 36.83], [4.24, 0.0, 36.22], [1.88, 0.01, 34.0], [4.24, 2.34, 34.0], [1.89, 2.36, 34.25], [4.25, 4.68, 31.73], [1.87, 2.5, 31.05]], "relaxed_positions_A": [[0.49, 2.01, 7.14], [2.88, 2.8, 7.17], [0.42, 4.34, 7.87], [2.85, 0.48, 8.02], [1.84, 2.91, 9.35], [4.28, 1.94, 9.36], [1.95, 0.43, 10.23], [4.15, 4.15, 10.37], [0.55, 1.79, 11.59], [2.77, 2.77, 11.74], [0.41, 4.29, 12.56], [2.92, 0.56, 12.72], [1.79, 2.92, 13.94], [4.29, 1.94, 14.09], [1.94, 0.41, 14.91], [4.14, 4.14, 15.07], [0.56, 1.79, 16.29], [2.76, 2.76, 16.44], [0.41, 4.29, 17.27], [2.92, 0.56, 17.42], [1.79, 2.92, 18.64], [4.29, 1.94, 18.79], [1.94, 0.41, 19.62], [4.14, 4.14, 19.77], [0.56, 1.79, 20.99], [2.76, 2.76, 21.14], [0.41, 4.29, 21.97], [2.92, 0.56, 22.12], [1.79, 2.92, 23.34], [4.29, 1.94, 23.49], [1.94, 0.41, 24.33], [4.14, 4.14, 24.46], [0.55, 1.79, 25.67], [2.75, 2.79, 25.83], [0.39, 4.29, 26.72], [2.9, 0.58, 26.73], [1.78, 2.83, 28.02], [4.21, 2.0, 28.34], [1.78, 0.42, 28.82], [4.11, 4.39, 29.23], [1.84, 2.33, 53.43], [4.19, -0.03, 52.88], [1.83, -0.02, 50.64], [4.19, 2.33, 50.64], [1.84, 2.33, 50.81], [4.19, -0.02, 48.33], [1.84, 2.33, 47.73], [4.19, -0.02, 45.2], [1.84, 2.33, 44.59], [4.19, 2.33, 42.32], [1.84, -0.02, 42.32], [4.19, -0.02, 42.32], [1.84, 2.33, 40.06], [4.19, -0.02, 39.45], [1.84, 2.33, 36.92], [4.19, -0.02, 36.31], [1.84, -0.02, 34.11], [4.19, 2.32, 34.1], [1.84, 2.33, 34.3], [4.18, 4.65, 31.78], [1.81, 2.46, 31.13]], "largest_force_eV_per_A": 0.056}, "notes_on_the_results": {"warnings": ["Alone, the slab of RuSi has states deep in its gap, as a face that isn't fully reconstructed does. Its bare levels, the dipole and the work may therefore be far from a real surface's, and so may the line-up where the crystals hardly bond.", "The joined cell has next to no gap in r²SCAN, so the offsets depend on how the states there are filled."]}, "run_times": ["structure search with the learned potential PET-MAD and D3 (61 atoms): 76 s on 16 vCPUs (AMD EPYC).", "r²SCAN+rVV10 potentials and edges of a bulk crystal in our DFT code, 2 runs (7 to 8 atoms): 6 to 9 s each on 16 vCPUs (AMD EPYC, Intel Xeon).", "HSE06 band edges of a bulk crystal in our DFT code, 2 runs (7 to 8 atoms): 8 to 9 s each on 16 vCPUs (AMD EPYC).", "r²SCAN+rVV10 relaxation of a slab in our DFT code, 3 runs (21 to 61 atoms): 33 to 159 s each on 16 vCPUs (AMD EPYC, Intel Xeon).", "r²SCAN+rVV10 single point of a slab in our DFT code, 3 runs (21 to 61 atoms): 32 to 109 s each on 16 vCPUs (AMD EPYC, Intel Xeon)."]}